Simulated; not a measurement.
{"material": "F-43m ZnS(110) on P-43m Cu₃VSe₄(110)", "family": "junctions of semiconductors and insulators", "design": {"substrate": "Cu3VSe4", "film": "ZnS", "fit": 1}, "method": "One abrupt interface between two stoichiometric slabs in vacuum, at 0 K, with the film strained to the substrate. Indices are on the axes of each space group's standard setting. Each crystal was relaxed beforehand in r²SCAN+rVV10 in VASP. The learned potential PET-MAD ranked its faces and endings, and with D3 chose the arrangement, and but for magnetic metals and some other magnets set the film's thinning and inner displacements and each slab's far face, which DFT holds as they are. r²SCAN+rVV10 in our DFT code (PAW, 480 eV, dipole correction) relaxed up to 6 Å on each side of the interface, and the same atoms of each slab alone, for up to three pairs of endings. The values are those of the pair with the highest work of separation less the cost of its two cuts, which is the potential's less what the bare slabs gain in DFT. Band edges are those of the unstrained bulk crystals in HSE06, plus any spin–orbit shift from r²SCAN in VASP, lined up by the atoms' potentials in each slab's middle, and followed to the interface along any field there.", "check_against_measurements": {"summary": "The valence offsets were compared with published measurements on 103 pairs, whatever face was measured, and the conduction offsets on 40, many of them derived from measured gaps. They were 0.91 and 0.93 eV off (root mean square). Half of the valence offsets were within 0.38 eV, but 19 missed by over 1 eV, and the worst by 3.9 eV. Sorted afterwards, those with a face that is said to be made neutral by a partly filled plane, or with a warning of a field, did no better than predicting no change, and those with a gap of over 6 eV were about 1.2 eV off. The work and the dipole are unchecked. About a fifth of the library was added after this comparison: most of its magnets, ordered alloys and semimetals, every crystal of over 24 atoms, and those with Pr, Nd or a noble gas.", "properties": {"valence offset": {"bar": "missed, with a mean error in a change of 0.92 eV, against a bar of 0.35 and 1.76 for predicting no change", "least_change_taken_as_resolved": "0.95 eV"}, "conduction offset": {"bar": "missed, with a mean error in a change of 0.70 eV, against a bar of 0.35 and 1.42 for predicting no change", "least_change_taken_as_resolved": "0.95 eV"}}}, "known_limit": "Our DFT code often warns that a k-mesh, which is shifted off Γ, lacks the crystal's symmetry. For 107 bulk crystals with that warning, the HSE06 gaps were within 0.1 eV of VASP's. Its effect on the slabs is untested.", "warnings": ["Nothing tests how far the two crystals would react in time, or whether this interface could be grown. Other faces, endings or oxygen contents can give very different values."], "caution": "Some of these results are doubtful; see the notes after them.", "substrate": {"formula": "Cu3VSe4", "space_group": "P-43m", "lattice_lengths_A": [5.546, 5.546, 5.546], "face": "(110)", "cells_in_the_ending": 1, "outer_planes_before_relaxing": "CuSe, CuVSe₂ at 2.0 Å (the cut goes through a plane of Cu₂Se₂, and leaves it partly filled, with CuSe)", "on_the_relaxed_bare_face": "each element's outermost atom lies at a depth of 0.0 Å for Se, 0.3 Å for Cu and 1.9 Å for V", "hse06_gap_eV": 1.7, "r2scan_rvv10_gap_without_spin_orbit_coupling_eV": 0.99, "spin_orbit_coupling_included": true, "bare_ionisation_energy_eV": 5.08, "bare_electron_affinity_eV": 3.38}, "film": {"formula": "ZnS", "space_group": "F-43m", "lattice_lengths_A": [5.37, 5.37, 5.37], "face": "(110)", "cells_in_the_ending": 1, "outer_planes_before_relaxing": "ZnS, ZnS at 1.9 Å", "on_the_relaxed_bare_face": "each element's outermost atom lies at a depth of 0.0 Å for S and 0.5 Å for Zn", "note": "The lattice lengths are the unstrained crystal's, and the bare levels the strained film's.", "hse06_gap_eV": 3.4, "r2scan_rvv10_gap_without_spin_orbit_coupling_eV": 2.7, "spin_orbit_coupling_included": true, "bare_ionisation_energy_eV": 6.76, "bare_electron_affinity_eV": 3.36}, "fit": "2 cells of ZnS(110) on 1 of Cu₃VSe₄(110), with [001] along [001], in 43.5 Å² and 88 atoms; the film is strained by +3.3% and +3.3% in the plane and −2.1% along its normal", "values": {"valence_offset_eV": -1.42, "conduction_offset_eV": 0.29, "work_of_separation_J_per_m2": 0.76, "shortest_distance_across_A": 2.19, "interface_dipole_eV": 0.27, "alignment": "straddling (type I), with the lower conduction edge in Cu₃VSe₄ and the higher valence edge in Cu₃VSe₄"}, "standard_errors": {}, "definitions": {"valence_offset_eV": "The film's valence edge less the substrate's.", "conduction_offset_eV": "The film's conduction edge less the substrate's.", "work_of_separation_J_per_m2": "The energy to part the interface into two relaxed slabs, with the film still strained.", "shortest_distance_across_A": "The shortest distance between an atom of the substrate and one of the film.", "interface_dipole_eV": "How far joining raises the film's levels against the substrate's, from where a common vacuum level puts them."}, "search": ["the learned potential PET-MAD, with D3's dispersion, relaxed 32 placings, and has a work of separation of 0.79 J/m² for this one", "Cu₃VSe₄ ends, before relaxing and in one cell of its face, in CuSe, CuVSe₂ at 2.0 Å (the cut goes through a plane of Cu₂Se₂, and leaves it partly filled, with CuSe)", "ZnS ends, before relaxing and in one cell of its face, in ZnS, ZnS at 1.9 Å"], "other_endings": [], "bonding": "shortest distance across 2.19 Å (S–Cu, the film's atom first); contacts within 1.17 times their covalent radii and 0.7 Å of both atoms' shortest: S–Cu 2.3 per nm² at 2.19 Å, Zn–Se 2.3 per nm² at 2.55 Å", "structure": {"cell_A": [[5.546, 0.0, 0.0], [0.0, 7.844, 0.0], [0.0, 0.0, 56.0]], "symbols": "Cu Se Cu V Se Se Se Cu Cu Se Cu V Se Se Se Cu Cu Se Cu V Se Se Se Cu Cu Se Cu V Se Se Se Cu Cu Se Cu V Se Se Se Cu Cu Se Cu V Se Se Se Cu Zn S Zn S Zn S Zn S Zn S Zn S Zn S Zn S Zn S Zn S Zn S Zn S Zn S Zn S Zn S Zn S Zn S Zn S Zn S Zn S", "substrate_atoms": 48, "positions_from_the_learned_potential_A": [[3.09, 2.01, 7.36], [4.11, 0.02, 6.9], [5.54, 0.0, 8.8], [2.76, 7.82, 8.83], [1.38, 1.98, 8.88], [1.46, 5.95, 8.75], [4.13, 7.82, 10.74], [2.73, 5.87, 10.77], [2.79, 1.95, 10.8], [4.13, 3.93, 10.84], [0.0, 3.92, 12.75], [2.77, 3.92, 12.75], [1.42, 5.84, 12.75], [1.42, 2.0, 12.75], [4.13, 3.92, 14.67], [2.77, 1.96, 14.71], [2.77, 5.88, 14.71], [4.13, 0.0, 14.75], [0.0, 0.0, 16.67], [2.77, 0.0, 16.67], [1.42, 1.92, 16.67], [1.42, 5.92, 16.67], [4.13, 0.0, 18.59], [2.77, 5.88, 18.63], [2.77, 1.96, 18.63], [4.13, 3.92, 18.67], [0.0, 3.92, 20.6], [2.77, 3.92, 20.6], [1.42, 5.84, 20.6], [1.42, 2.0, 20.6], [4.13, 3.92, 22.52], [2.77, 1.96, 22.56], [2.77, 5.88, 22.56], [4.13, 0.0, 22.6], [0.0, 0.0, 24.52], [2.77, 0.0, 24.52], [1.42, 1.92, 24.52], [1.42, 5.92, 24.52], [4.13, 0.01, 26.43], [2.8, 5.87, 26.47], [2.77, 1.98, 26.47], [4.16, 3.92, 26.51], [0.03, 3.91, 28.44], [2.8, 3.89, 28.42], [1.44, 5.84, 28.45], [1.49, 2.03, 28.46], [4.11, 3.79, 30.35], [2.36, 5.35, 30.56], [3.05, 1.83, 48.57], [4.07, 3.79, 49.1], [5.44, 7.71, 47.24], [1.24, 1.82, 47.17], [2.67, 1.82, 45.29], [4.02, 7.7, 45.33], [5.44, 3.77, 43.46], [1.23, 1.81, 43.45], [2.66, 1.81, 41.6], [4.01, 3.77, 41.6], [5.44, 7.69, 39.74], [1.23, 1.81, 39.74], [2.66, 1.81, 37.88], [4.01, 7.69, 37.88], [5.44, 7.71, 36.05], [1.24, 1.81, 36.01], [2.64, 1.84, 34.1], [4.0, 7.71, 34.15], [0.23, 7.81, 32.73], [1.33, 1.83, 32.2], [3.05, 5.75, 48.57], [4.07, 7.71, 49.1], [5.44, 3.78, 47.24], [1.24, 5.75, 47.17], [2.67, 5.74, 45.29], [4.02, 3.78, 45.33], [5.44, 7.69, 43.46], [1.23, 5.73, 43.45], [2.66, 5.73, 41.6], [4.01, 7.69, 41.6], [5.44, 3.77, 39.74], [1.23, 5.73, 39.74], [2.66, 5.73, 37.88], [4.01, 3.77, 37.88], [5.45, 3.77, 36.04], [1.23, 5.74, 36.02], [2.7, 5.72, 34.18], [4.01, 3.77, 34.17], [0.02, 3.71, 32.46], [1.22, 5.76, 32.38]], "relaxed_positions_A": [[3.09, 2.01, 7.36], [4.11, 0.02, 6.9], [5.54, 0.0, 8.8], [2.76, 7.82, 8.83], [1.38, 1.98, 8.88], [1.46, 5.95, 8.75], [4.13, 7.82, 10.74], [2.73, 5.87, 10.77], [2.79, 1.95, 10.8], [4.13, 3.93, 10.84], [0.0, 3.92, 12.75], [2.77, 3.92, 12.75], [1.42, 5.84, 12.75], [1.42, 2.0, 12.75], [4.13, 3.92, 14.67], [2.77, 1.96, 14.71], [2.77, 5.88, 14.71], [4.13, 0.0, 14.75], [0.0, 0.0, 16.67], [2.77, 0.0, 16.67], [1.42, 1.92, 16.67], [1.42, 5.92, 16.67], [4.13, 0.0, 18.59], [2.77, 5.88, 18.63], [2.77, 1.96, 18.63], [4.13, 3.92, 18.67], [0.0, 3.92, 20.6], [2.77, 3.92, 20.6], [1.42, 5.84, 20.6], [1.42, 2.0, 20.6], [4.13, 3.92, 22.52], [2.77, 1.96, 22.56], [2.77, 5.88, 22.56], [4.13, 0.0, 22.6], [0.0, 0.0, 24.52], [2.77, 0.0, 24.52], [1.42, 1.92, 24.52], [1.42, 5.92, 24.52], [4.13, 0.0, 26.43], [2.8, 5.87, 26.47], [2.77, 1.97, 26.47], [4.16, 3.91, 26.5], [0.02, 3.9, 28.44], [2.79, 3.89, 28.41], [1.42, 5.83, 28.44], [1.48, 2.02, 28.45], [4.08, 3.78, 30.36], [2.36, 5.36, 30.53], [3.05, 1.84, 48.58], [4.07, 3.8, 49.11], [5.45, 7.72, 47.24], [1.24, 1.84, 47.17], [2.68, 1.83, 45.29], [4.03, 7.71, 45.33], [5.44, 3.79, 43.46], [1.24, 1.82, 43.46], [2.67, 1.82, 41.6], [4.01, 3.79, 41.6], [5.44, 7.71, 39.74], [1.24, 1.82, 39.74], [2.67, 1.82, 37.88], [4.01, 7.71, 37.88], [5.44, 7.72, 36.04], [1.25, 1.82, 36.02], [2.64, 1.86, 34.09], [4.0, 7.72, 34.16], [0.23, 7.81, 32.72], [1.32, 1.84, 32.2], [3.05, 5.76, 48.58], [4.07, 7.72, 49.11], [5.45, 3.8, 47.24], [1.24, 5.76, 47.17], [2.68, 5.75, 45.29], [4.03, 3.79, 45.33], [5.44, 7.71, 43.46], [1.24, 5.75, 43.46], [2.67, 5.75, 41.6], [4.01, 7.71, 41.6], [5.44, 3.79, 39.74], [1.24, 5.75, 39.74], [2.67, 5.75, 37.88], [4.01, 3.79, 37.88], [5.46, 3.78, 36.04], [1.24, 5.75, 36.03], [2.71, 5.72, 34.17], [4.02, 3.78, 34.18], [0.03, 3.73, 32.44], [1.24, 5.77, 32.37]], "largest_force_eV_per_A": 0.027}, "notes_on_the_results": {"warnings": ["Cu₃VSe₄'s bare levels, and so the dipole, are those of its partly filled plane, and may be far from a real surface's. So may the line-up, where the crystals hardly bond."]}, "run_times": ["structure search with the learned potential PET-MAD and D3 (88 atoms): 133 s on 16 vCPUs (AMD EPYC).", "r²SCAN+rVV10 potentials and edges of a bulk crystal in our DFT code, 2 runs (2 to 8 atoms): 4 to 6 s each on 16 vCPUs (AMD EPYC, Intel Xeon).", "HSE06 band edges of a bulk crystal in our DFT code, 2 runs (2 to 8 atoms): 9 to 11 s each on 16 vCPUs (Intel Xeon).", "r²SCAN+rVV10 relaxation of a slab in our DFT code, 3 runs (40 to 88 atoms): 22 to 195 s each on 16 vCPUs (AMD EPYC).", "r²SCAN+rVV10 single point of a slab in our DFT code, 3 runs (40 to 88 atoms): 15 to 231 s each on 16 vCPUs (AMD EPYC, Intel Xeon)."]}